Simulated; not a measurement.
{"formula": "La5Ge3Se", "space_group": "P6_3/mcm", "property": "a calculation that gave no result", "of": {"calculation": "magnetocrystalline anisotropy", "settings": {"functional": "r2SCAN", "self-consistent": false}}, "method": {"name": "magnetocrystalline anisotropy, for the crystal as relaxed in r²SCAN", "program": "dft"}, "caution": "The crystal's structure or ground state is in some doubt; see the notes after the results.", "structure": {"cell": {"a": 9.202, "c": 7.15}, "sites": [["La", "4d", "1/3", "2/3", 0], ["La", "6g", 0.2591, 0, 0.25], ["Ge", "6g", 0.6061, 0, 0.25], ["Se", "2b", 0, 0, 0]], "relaxed_in": "r²SCAN", "starting_structure": "a guess, made by putting other elements into another crystal's structure, and relaxing or resizing it with learned potentials"}, "ground_state": {"method": "r²SCAN", "program": "dft", "energy_above_hull_meV_per_atom": 94, "magnetic_order": "ferromagnetic"}, "notes_on_the_results": {"notes": ["The anisotropy is not settled, since the spins' response to spin–orbit coupling could not be solved.", "The remaining notes are on the crystal's structure and ground state.", "DFT often gives a metal weak moments that the real one lacks, so this one's may not be real."]}, "run_times": {"this_calculation": ["r²SCAN single point with force-theorem magnetic anisotropy, stopped by an error (18 atoms, 96 k-points, spin-polarised): 2.1 min on 16 vCPUs (Intel Xeon)."]}}